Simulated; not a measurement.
{"series": "Selective deposition: HfCpCl₃ [trichloro(cyclopentadienyl)hafnium] on a layer of each inhibitor on amorphous HfO₂ with 6.7 OH per nm²", "what_changes": "the inhibitor", "about": "These values are gathered from the members' own records, and the series may have further members that aren't given here. A pair of members is compared in the methods that have both. The methods disagree on it if two put it in opposite orders, each by more than any stated margin, and it's otherwise too close to tell if one is within that margin. Signs are counted likewise. A percentage is null where the mean size is within the margin. Agreement between methods doesn't show that they're right.", "quantities": [{"quantity": "the whole precursor's adsorption energy on the full layer, in eV", "methods_and_checks": ["Plane-wave PAW DFT on slabs in the DFT code. Learned potentials proposed the structures, r²SCAN+rVV10 converged them, and any other method is a single point on those. Energies have no zero-point terms. Each member has the fastest of its searched reactions, by transition-state theory at 250 °C and 10 Pa, so the sort can change along the series. A product can fall back until its by-product leaves, or until a further step uses it up, which is assumed to take a second. An H atom that splits off an arriving molecule on a metal is assumed not to return. The layer is one packing in a small periodic cell, on an ideal slab, and a missing molecule repeats in every cell. A real layer has a range of gaps, and boundaries and dirt, and can spread aside to make room. A co-reactant can also change it, as by hydrolysing a silane's remaining ligands. So these numbers don't say whether a real film grows. No barrier in a layer has been checked against a measurement. Forty cases on layers were searched again, from another seed and with twice the effort. In r²SCAN+rVV10, 76 bound states moved by 0.06 eV on average (5% of the binding), and three were lower by 0.2 to 0.9 eV. 126 reactions' tops moved by 0.15 eV (13% of their mean distance from the gas's level): 12 were lower by 0.2 to 1.3 eV, and 14 higher by 0.2 to 1.0. So the fastest rate at 250 °C moved over a hundredfold on 17 of 75 faces. Both searches share their potentials and their rules for sites, and can miss the same path. These are calculated steps on ideal slabs, and no forecast of whether or where a film grows, even where the methods agree. A rule that we built on such steps called 22 of 50 published cases of selective deposition rightly (44%), where always saying “no selectivity” gets 25."], "members": [{"member": "AcOH [acetic acid]", "r²SCAN+rVV10": -1.13, "rev-vdW-DF2": -0.96, "optB88-vdW": -1.18, "HSE06-D3(BJ)": -1.23, "ωB97M-V": -1.26}, {"member": "BuSH [butanethiol]", "r²SCAN+rVV10": -1.32, "rev-vdW-DF2": -1.14, "optB88-vdW": -1.45, "HSE06-D3(BJ)": -1.5, "ωB97M-V": -1.57}, {"member": "SiMe₃(NMe₂) [(dimethylamino)trimethylsilane]", "r²SCAN+rVV10": -0.76, "rev-vdW-DF2": -0.63, "optB88-vdW": -0.93, "HSE06-D3(BJ)": -0.94, "ωB97M-V": -0.88}, {"member": "aniline", "r²SCAN+rVV10": -0.59, "rev-vdW-DF2": -0.54, "optB88-vdW": -0.75, "HSE06-D3(BJ)": -0.71, "ωB97M-V": -0.69}]}, {"quantity": "the energy of the fastest reaction's top on the full layer, from the reactants, in eV"}, {"quantity": "the whole precursor's adsorption energy on the layer with one molecule missing, in eV", "methods_and_checks": ["Plane-wave PAW DFT on slabs in the DFT code. Learned potentials proposed the structures, r²SCAN+rVV10 converged them, and any other method is a single point on those. Energies have no zero-point terms. Each member has the fastest of its searched reactions, by transition-state theory at 250 °C and 10 Pa, so the sort can change along the series. A product can fall back until its by-product leaves, or until a further step uses it up, which is assumed to take a second. An H atom that splits off an arriving molecule on a metal is assumed not to return. The layer is one packing in a small periodic cell, on an ideal slab, and a missing molecule repeats in every cell. A real layer has a range of gaps, and boundaries and dirt, and can spread aside to make room. A co-reactant can also change it, as by hydrolysing a silane's remaining ligands. So these numbers don't say whether a real film grows. No barrier in a layer has been checked against a measurement. Forty cases on layers were searched again, from another seed and with twice the effort. In r²SCAN+rVV10, 76 bound states moved by 0.06 eV on average (5% of the binding), and three were lower by 0.2 to 0.9 eV. 126 reactions' tops moved by 0.15 eV (13% of their mean distance from the gas's level): 12 were lower by 0.2 to 1.3 eV, and 14 higher by 0.2 to 1.0. So the fastest rate at 250 °C moved over a hundredfold on 17 of 75 faces. Both searches share their potentials and their rules for sites, and can miss the same path. These are calculated steps on ideal slabs, and no forecast of whether or where a film grows, even where the methods agree. A rule that we built on such steps called 22 of 50 published cases of selective deposition rightly (44%), where always saying “no selectivity” gets 25."], "members": [{"member": "AcOH [acetic acid]", "r²SCAN+rVV10": -1.14, "rev-vdW-DF2": -0.95, "optB88-vdW": -1.22, "HSE06-D3(BJ)": -1.27, "ωB97M-V": -1.3}, {"member": "BuSH [butanethiol]", "r²SCAN+rVV10": -1.49, "rev-vdW-DF2": -1.29, "optB88-vdW": -1.55, "HSE06-D3(BJ)": -1.67, "ωB97M-V": -1.65}, {"member": "SiMe₃(NMe₂) [(dimethylamino)trimethylsilane]", "r²SCAN+rVV10": -1.28, "rev-vdW-DF2": -0.96, "optB88-vdW": -1.33, "HSE06-D3(BJ)": -1.51, "ωB97M-V": -1.53}, {"member": "aniline", "r²SCAN+rVV10": -0.79, "rev-vdW-DF2": -0.64, "optB88-vdW": -0.95, "HSE06-D3(BJ)": -0.93, "ωB97M-V": -0.95}]}, {"quantity": "the energy of the fastest reaction's top on the layer with one molecule missing, from the reactants, in eV"}]}